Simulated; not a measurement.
{"property": "segregation of a dopant, solute or vacancy to a planar fault", "host": "GaN", "host_structure": "wurtzite", "fault": "extrinsic stacking fault on (0 0 0 1)", "guest": "Y on a site of Ga, neutral", "series": ["Guests on sites of Ga at the extrinsic stacking fault on (0 0 0 1) in wurtzite GaN"], "definition": "A segregation energy is that of the cell with the guest at a site, less that with it at the reference, 13.9 Å from the fault's middle. A negative one means that the fault binds the guest. The record is for this charge alone, which needn't be the stable one.", "method": "r²SCAN, with plane waves and PAW, in a fixed periodic cell of 264 sites, in which the faults lie 29 Å apart and the guest 11.0 Å from its images. The learned potential PET-MAD, which knows no charge, relaxed 24 starts, with the guest or its neighbours pushed off each site. r²SCAN relaxed every atom, from each ideal site, shaken and without symmetry. The plane waves faded out smoothly about a cutoff of 510 eV, with Gaussian smearing of 0.01 eV, and energies are taken to zero width. The k-mesh was 2×2×1, shifted off Γ. The DFT code's search for lower electronic states ran on each final structure, and included magnetic ones. HSE06 and PBEsol repeated the main sites as single points on r²SCAN's structures, at 480 and 480 eV. The structures were scaled by 1.000 for PBEsol, which brings the pure host to that functional's own volume. There is no spin–orbit coupling, and no vibration or temperature. Neighbours are listed out to 2.37 Å, or to 1.22 times the nearest one's distance if that is more.", "known_errors": "No segregation energy has been checked against a measurement. Wider or longer cells moved ten guests' energies by 0.003 eV (3%) on average, and at most by 0.019. A search with about three times the starts, and harder shakes, changed one of 32 cases drawn at random by over 0.01 eV: an interstitial H, by 0.08. None of those guests had a lone pair.", "segregation_energy_on_the_site_nearest_the_fault's_middle_eV": {"r2SCAN": 0.174, "HSE06": 0.161, "PBEsol": 0.165}, "agreement": "The methods agree on the sign. They span 0.013, or 8% of their mean size.", "lowest_site_near_the_fault": {"height_ang": -3.57, "segregation_energy_eV": {"r2SCAN": 0.015, "HSE06": 0.011, "PBEsol": 0.02}}, "sites": [{"height_ang": -0.98, "segregation_energy_eV": {"r2SCAN": 0.174, "HSE06": 0.161, "PBEsol": 0.165}, "r2SCAN": {"without_the_guest": {"stacking": "cubic", "neighbours_ang": "3 N at 1.947, 1 N at 1.953", "bader_charge_e": 1.66}, "neighbours_ang": "3 N at 2.176, 1 N at 2.188", "move_off_the_site_ang": 0.0, "bader_charge_e": 1.98, "gap_on_a_mesh_that_misses_the_band_edges_eV": 2.92}}, {"height_ang": 1.62, "segregation_energy_eV": {"r2SCAN": 0.16, "HSE06": 0.147, "PBEsol": 0.152}, "r2SCAN": {"without_the_guest": {"stacking": "cubic", "neighbours_ang": "3 N at 1.947, 1 N at 1.953", "bader_charge_e": 1.66}, "neighbours_ang": "3 N at 2.176, 1 N at 2.189", "move_off_the_site_ang": 0.0, "bader_charge_e": 1.98, "gap_on_a_mesh_that_misses_the_band_edges_eV": 2.92}}, {"height_ang": -3.57, "segregation_energy_eV": {"r2SCAN": 0.015, "HSE06": 0.011, "PBEsol": 0.02}, "r2SCAN": {"without_the_guest": {"stacking": "cubic", "neighbours_ang": "3 N at 1.946, 1 N at 1.954", "bader_charge_e": 1.66}, "neighbours_ang": "3 N at 2.178, 1 N at 2.205", "move_off_the_site_ang": 0.06, "bader_charge_e": 1.99, "gap_on_a_mesh_that_misses_the_band_edges_eV": 2.93}}, {"height_ang": 4.21, "segregation_energy_eV": {"r2SCAN": 0.159}, "r2SCAN": {"without_the_guest": {"stacking": "hexagonal", "neighbours_ang": "4 N at 1.949", "bader_charge_e": 1.66}, "neighbours_ang": "3 N at 2.176, 1 N at 2.183", "move_off_the_site_ang": 0.0, "bader_charge_e": 1.99, "gap_on_a_mesh_that_misses_the_band_edges_eV": 2.93}}, {"height_ang": 11.99, "segregation_energy_eV": {"r2SCAN": 0.0}, "r2SCAN": {"without_the_guest": {"stacking": "hexagonal", "neighbours_ang": "4 N at 1.948", "bader_charge_e": 1.67}, "neighbours_ang": "3 N at 2.178, 1 N at 2.200", "move_off_the_site_ang": 0.06, "bader_charge_e": 2.0, "gap_on_a_mesh_that_misses_the_band_edges_eV": 2.93}}, {"height_ang": -13.94, "role": "the reference", "stands_at_eV": 0.0, "r2SCAN": {"without_the_guest": {"stacking": "hexagonal", "neighbours_ang": "4 N at 1.948", "bader_charge_e": 1.67}, "neighbours_ang": "3 N at 2.178, 1 N at 2.200", "move_off_the_site_ang": 0.06, "bader_charge_e": 2.0, "gap_on_a_mesh_that_misses_the_band_edges_eV": 2.93}}], "change_in_the_fault's_energy_for_each_percent_of_those_sites_mJ_per_m2": {"about": "It's an estimate for dilute guests spread at random, with no segregation. One part sums the energies on the 4 atomic planes of Ga nearest the fault, and is uncertain by about 0.4, from the reference alone. The other is from the fault's own stress, as each per cent changes the lattice by +0.168%, taken as alike along all axes.", "r2SCAN": 10.3, "its_parts": {"from_the_sites": 9.3, "from_the_lattice": 1.0}}, "relaxation_volume_at_the_reference_from_the_cell's_pressure_r2SCAN_ang3": 11.5, "clean_fault_r2SCAN": {"energy_mJ_per_m2": 78.7, "expansion_along_the_normal_ang": 0.013, "volume_for_each_site_ang3": 11.38}, "perfect_crystal_r2SCAN": {"space_group": "P6_3mc (186)", "unstrained_cell_to_which_the_indices_refer": {"a_ang": 3.184, "b_ang": 3.184, "c_ang": 5.184, "alpha": 90.0, "beta": 90.0, "gamma": 120.0}, "bulk_modulus_at_fixed_shape_and_sites_GPa": 197, "unstrained_gap_eV": 2.37}, "structures_r2SCAN": {"about": "The atoms are those nearest the guest, in Å from it, with z along the fault's normal.", "cell_ang": [[9.551, -5.514, 0.0], [0.0, 11.029, 0.0], [0.0, 0.0, 28.526]], "at_a_height_of_-0.98_ang": ["Y 0.000 0.000 0.000", "N -1.777 -1.026 -0.724", "N 0.000 2.052 -0.724", "N 1.777 -1.026 -0.724", "N 0.000 0.000 2.188", "Ga -1.634 -2.800 -0.010", "Ga 1.635 -2.800 -0.010", "Ga 1.608 2.816 -0.010", "Ga 3.243 -0.015 -0.010", "Ga -3.243 -0.015 -0.010", "Ga -1.608 2.816 -0.010", "Ga 1.613 0.932 2.663", "Ga 0.000 -1.862 2.663", "Ga -1.613 0.932 2.663", "Ga -1.635 -0.944 -2.646", "Ga 0.000 1.889 -2.646", "Ga 1.635 -0.944 -2.647"], "at_the_reference": ["Y 0.000 0.000 0.000", "N -1.796 -1.037 -0.666", "N 1.796 -1.037 -0.666", "N 0.000 2.074 -0.666", "N 0.000 0.000 2.200", "N 0.000 0.000 -3.116", "Ga -1.647 -0.951 -2.580", "Ga 1.647 -0.951 -2.580", "Ga 0.000 1.902 -2.579", "Ga 1.607 2.822 0.051", "Ga 3.248 -0.019 0.051", "Ga -1.641 -2.803 0.051", "Ga 1.641 -2.803 0.051", "Ga -3.248 -0.019 0.051", "Ga -1.607 2.822 0.051", "Ga -1.610 -0.929 2.702", "Ga 1.610 -0.929 2.702", "Ga 0.000 1.859 2.702"]}, "run_times": ["r²SCAN relaxation of the perfect crystal, in the DFT code (4 atoms): 12 s on 8 vCPUs (AMD EPYC).", "r²SCAN relaxation of a fault, with single points of it and of the perfect crystal, in the DFT code (22 atoms): 70 s on 16 vCPUs (AMD EPYC).", "a search of a guest's sites and forms on the learned potential PET-MAD (264 atoms): 166 s on 16 vCPUs (AMD EPYC).", "r²SCAN runs of the wide cell without a guest, in the DFT code, 2 runs (264 atoms): 36 to 280 s each on 16 vCPUs (AMD EPYC, Intel Xeon).", "r²SCAN relaxation and single point of a guest at one site, in the DFT code, 6 runs (264 atoms): 1,065 to 1,598 s each on 16 vCPUs (Intel Xeon).", "HSE06 single points on r²SCAN's structures, in the DFT code (264 atoms): 3,283 s on 32 vCPUs (AMD EPYC).", "PBEsol search for the perfect crystal's volume, in the DFT code (4 atoms): 4 s on 8 vCPUs (AMD EPYC).", "PBEsol single points on r²SCAN's structures, in the DFT code, 4 runs (264 atoms): 197 to 320 s each on 16 vCPUs (AMD EPYC, Intel Xeon)."]}